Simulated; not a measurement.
{"series": "Adsorption of the chlorosilanes on bare rutile SnO₂(110)", "what_changes": "the number of Cl", "about": "These values are gathered from the members' own records, and the series may have further members that aren't given here. A pair of members is compared in the methods that have both. The methods disagree on it if two put it in opposite orders, each by more than any stated margin, and it's otherwise too close to tell if one is within that margin. Signs are counted likewise. A percentage is null where the mean size is within the margin. Agreement between methods doesn't show that they're right.", "quantities": [{"quantity": "adsorption energy, in eV", "methods_and_checks": ["Plane-wave PAW DFT, with one adsorbate in a periodic slab's cell. A learned potential proposed the poses, r²SCAN+rVV10 relaxed the best, and the other functionals took its lowest structure, which they relaxed again on metals and left as it was elsewhere, so another form may be lower in them. Each value is for the lowest structure found in which the adsorbate stays whole, counted from the clean slab and the free adsorbate, and is negative for binding. A member that reacted in every start, or in effect in its lowest structure, is missing. Reactions weren't searched for and no barrier was calculated, so a member with no remark on a lower product may be only metastable too. Members can also differ in their cell, as each one's coverage shows, and unlike surfaces in their slab's thickness and in how fully they're ended."], "members": [{"member": "SiH4", "note": "0.8 per nm²; H partly bonded to the surface's Sn at 2.08 Å; the search also met a lower product of a reaction, at -2.98 eV in r²SCAN+rVV10; that product may have a partly filled band, so its energy may depend more than usual on the coverage; its class is unchecked against measurements; its own record has a doubt", "r²SCAN+rVV10": -0.63, "rev-vdW-DF2": -0.51, "RPBE-D3": -0.42, "HSE06-D3": -0.68, "ωB97M-V": -0.65}, {"member": "SiH2Cl2", "note": "0.8 per nm²; Cl partly bonded to the surface's Sn at 2.83 Å; the search also met a lower product of a reaction, at -3.48 eV in r²SCAN+rVV10; that product may have a partly filled band, so its energy may depend more than usual on the coverage; its class is unchecked against measurements; its own record has a doubt", "r²SCAN+rVV10": -1.15, "rev-vdW-DF2": -0.91, "RPBE-D3": -0.73, "HSE06-D3": -1.22, "ωB97M-V": -1.25}, {"member": "SiHCl3", "note": "0.8 per nm²; Cl partly bonded to the surface's Sn at 2.84 Å; the search also met a lower product of a reaction, at -3.36 eV in r²SCAN+rVV10; that product may have a partly filled band, so its energy may depend more than usual on the coverage; its class is unchecked against measurements; its own record has a doubt", "r²SCAN+rVV10": -1.11, "rev-vdW-DF2": -0.87, "RPBE-D3": -0.71, "HSE06-D3": -1.2, "ωB97M-V": -1.21}, {"member": "SiCl4", "note": "0.8 per nm²; Cl partly bonded to the surface's Sn at 2.91 Å; the search also met a lower product of a reaction, at -2.90 eV in r²SCAN+rVV10; its class is unchecked against measurements", "r²SCAN+rVV10": -0.92, "rev-vdW-DF2": -0.7, "RPBE-D3": -0.58, "HSE06-D3": -1.03, "ωB97M-V": -1.01}], "agreement": {"margin": 0.05, "all methods": {"on_each_member's_sign": {"agree": 4, "disagree": 0}, "on_each_pair's_order": {"agree": 5, "disagree": 0, "too_close_to_tell": 1}}, "rev-vdW-DF2 against r²SCAN+rVV10": {"on_each_member's_sign": {"agree": 4, "disagree": 0}, "on_each_pair's_order": {"agree": 5, "disagree": 0, "too_close_to_tell": 1}, "mean_difference": 0.205, "mean_absolute_difference_as_percent_of_the_mean_size": 21.5, "mean_absolute_difference_in_changes_between_members_as_percent_of_their_mean_size": 21.7}, "RPBE-D3 against r²SCAN+rVV10": {"on_each_member's_sign": {"agree": 4, "disagree": 0}, "on_each_pair's_order": {"agree": 5, "disagree": 0, "too_close_to_tell": 1}, "mean_difference": 0.343, "mean_absolute_difference_as_percent_of_the_mean_size": 36.0, "mean_absolute_difference_in_changes_between_members_as_percent_of_their_mean_size": 39.4}, "HSE06-D3 against r²SCAN+rVV10": {"on_each_member's_sign": {"agree": 4, "disagree": 0}, "on_each_pair's_order": {"agree": 5, "disagree": 0, "too_close_to_tell": 1}, "mean_difference": -0.08, "mean_absolute_difference_as_percent_of_the_mean_size": 8.4, "mean_absolute_difference_in_changes_between_members_as_percent_of_their_mean_size": 11.4}, "ωB97M-V against r²SCAN+rVV10": {"on_each_member's_sign": {"agree": 4, "disagree": 0}, "on_each_pair's_order": {"agree": 5, "disagree": 0, "too_close_to_tell": 1}, "mean_difference": -0.0775, "mean_absolute_difference_as_percent_of_the_mean_size": 8.1, "mean_absolute_difference_in_changes_between_members_as_percent_of_their_mean_size": 14.3}}}]}